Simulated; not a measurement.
{"formula": "TaZn16", "space_group": "Cmcm", "property": "Bader charges", "method": {"name": "r²SCAN, with Bader's analysis of the density", "program": "our DFT code", "known_error": "In our tests on over 100 crystals, our DFT code's and VASP's mean charges of an element differed by 0.01 e in the median, and by about 0.3 e at most, in perchlorates, where our DFT code's match a calculation with all the electrons."}, "notes": ["Sites are numbered by element in the order of the structure's list, and are given only where an element's atoms differ by 0.05 e or more.", "A Bader charge is not an oxidation state: in a salt it's usually smaller, and in an alloy it also counts how the atoms share the space.", "Our own script averages the atoms' charges, and gives any maximum of the density on a bond between two like atoms of a non-metal or metalloid to those atoms.", "Electrons between the atoms, as in an electride, count as an atom's unless the density has a maximum there.", "The values leave out spin–orbit coupling."], "values": {"mean_charges_e": {"Ta": 0.84, "Zn": -0.05}, "charges_of_unlike_sites_e": {"Zn1": -0.11, "Zn2": -0.07, "Zn3": -0.05, "Zn4": -0.07, "Zn5": -0.11, "Zn6": -0.06, "Zn7": 0.01}, "mean_basin_volumes_Å3": {"Ta": 16.2, "Zn": 14.3}}, "structure": {"cell": {"a": 7.623, "b": 11.246, "c": 11.458}, "sites": [["Ta", "4c", 0, 0.0472, 0.25], ["Zn", "4a", 0, 0, 0], ["Zn", "4c", 0, 0.291, 0.25], ["Zn", "8f", 0, 0.177, 0.64], ["Zn", "8f", 0, 0.3811, 0.5327], ["Zn", "8g", 0.1629, 0.6418, 0.25], ["Zn", "16h", 0.168, 0.1872, 0.0696], ["Zn", "16h", 0.2053, 0.4462, 0.1331]], "relaxed_in": "r²SCAN", "starting_structure": "a guess, made by putting other elements into another crystal's structure, and relaxing or resizing it with learned potentials"}, "ground_state": {"method": "r²SCAN", "program": "our DFT code", "energy_above_hull_meV_per_atom": 0, "magnetic_order": "none"}, "run_times": {"this_property": ["Our DFT code, r²SCAN single point with Bader charges (34 atoms, 180 k-points): 1.8 min on 16 vCPUs (Intel Xeon)."]}}